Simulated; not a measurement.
{"formula": "Ra2Sn", "space_group": "Fm-3m", "property": "band gap", "method": {"name": "HSE06, without phonons or spin–orbit coupling, but for the values that name the coupling", "program": "dft", "known_error": "In our tests on 27 semiconductors to which it gave under 1 eV, HSE06 missed the measured gap by 0.2 eV on average."}, "notes": ["The change that spin–orbit coupling makes to the gap is from HSE06 made self-consistent with it.", "The remaining notes are on the crystal's structure and ground state.", "Nearly all the compounds of Ra from which the hull is built are copies of like elements' compounds, so a missing competing phase is likelier than usual."], "caution": "The crystal's structure or ground state is in some doubt; see the notes after the results.", "values": {"band_gap_eV": 0.22, "gap_type": "indirect", "valence_top_at": "X", "conduction_bottom_at": "Γ", "least_direct_gap_eV": 0.52, "least_direct_gap_at": "X", "band_gap_with_spin_orbit_eV": 0.18, "least_direct_gap_with_spin_orbit_eV": 0.46}, "structure": {"cell": {"a": 8.656}, "sites": [["Ra", "8c", 0.25, 0.25, 0.25], ["Sn", "4a", 0, 0, 0]], "relaxed_in": "r²SCAN", "starting_structure": "a guess, made by putting other elements into another crystal's structure, with its cell estimated from like compounds, by learned potentials and a fit to DFT's volumes"}, "ground_state": {"method": "r²SCAN", "program": "dft", "energy_above_hull_meV_per_atom": 32, "band_gap_eV": 0.19, "band_gap_with_spin_orbit_eV": 0.15, "magnetic_order": "none"}, "notes_on_the_results": {"notes": ["The coupling changes the ground state's gap by at most a third, and on average narrows its direct gaps by under a third of the least one, so the bands are taken not to be inverted by it.", "The remaining notes are on the crystal's structure and ground state.", "The crystal lies 32 meV per atom above another structure of this formula, one built by analogy with a form of Ba₂Sn, in space group Pnma."]}, "run_times": {"this_property": ["HSE06 single point with band energies, 2 runs (3 atoms, 5×5×5 k-mesh): 12 s (bands at 3 k-points) and 13 s (bands at 2 k-points) on 16 vCPUs (AMD EPYC).", "HSE06+SOC single point with band energies, 2 runs (3 atoms, 5×5×5 k-mesh): 36 min (bands at 1 k-point) and 49 min (bands at 3 k-points) on 32 vCPUs (AMD EPYC).", "Together these used 45 vCPU-hours."]}}